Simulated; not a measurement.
{"property": "local vibrational modes of a defect", "host": "silicon", "formula": "Si", "defect": "B on a site of Si paired with Sn on a site of Si", "symbol": "B_Si–Sn_Si", "charge": "-1", "space_group_of_the_host": "Fd-3m", "series": ["Local modes of B on a site of Si paired with another defect, in silicon", "Local modes of B_Si–Sn_Si in silicon, by charge", "Local modes of B_Si–Sn_Si(-1) across hosts"], "method": "Every value is calculated by DFT, and not measured, in the plane-wave PAW program VASP 6.6.1, and is in the meta-GGA r²SCAN unless it's under another method's name. The cell has 216 sites, on the lattice of r²SCAN in our DFT code, with one mean-value k-point, a cutoff of 500 eV and the PAW files B_GW, Si and Sn_d. Its charge has a uniform background, and its forces no correction for that. Each run began with a rough one in PBEsol, from neutral atoms, whose mismatch in charge can set off a BRMIX warning there. The form and spin that it starts from were the lowest at this charge in HSE06, in a search of many sites, shapes and spins in our DFT code, on an earlier build, in which this charge is stable for some Fermi levels. That leaves out states whose carrier spreads into the host's bands. Such a search misses a lower form in about 4% of cases. r²SCAN relaxed that start, and moved the light atom (B#1) by ±0.02 Å along three axes. The other force constants began as the perfect supercell's in r²SCAN, with guessed springs for new bonds. Those that a local mode needs were then calculated, by further moves along it, until at least 95% of it lay along calculated moves. That analysis is by our own code. To compare methods, r²SCAN, the screened hybrid HSE06 and the GGAs PBEsol and RPBE were each set to relax the defect in a cell of 64 sites with one k-point, and to move it there along the highest of those modes, up to three (only the highest of a degenerate set), allowing for a small change in their shape. All keep that one lattice. Each method's own would change its values. There is no dispersion term, spin–orbit coupling, temperature or zero-point expansion of the lattice.", "lab_check": "For modes of heavier atoms, r²SCAN passed a check against 45 measured lines in semiconductors, with none in an oxide. It found no mode for one. Its harmonic values of the rest were 2.0% off on average and 9% at worst, and its changes between defects in one host were 8% off, with the right sign in 269 of the 270 that were over 3%. HSE06 was about 2% off, and PBEsol and RPBE 3 to 4% too low. Over both H and heavier atoms, 45 isotope shifts were 4.6% off. Most of the measured lines were read in abstracts, reviews and tables, and no mode in a gap of the host's bands was among them.", "known_error": "In four defects in silicon, a 2×2×2 k-mesh changed the local modes in this cell by at most 1.3%. But it changed the two of H beside Pt by 6% and 25%, and H beside Ag didn't converge on it, so a defect with a deep level and a soft bond can be much further off. Harder PAW files at 950 eV changed 115 defects' modes by 0.5% on average and 7% at most. Moving every atom changed three defects' by at most 0.2%. A mode near a band's edge can count as local in one cell and not in another, and one can be missed if it's weakly localised, above all in a gap, or if it lies mostly on a displaced neighbour. Under 1,000 cm⁻¹ HSE06's values, which come from its forces, are now and then rough. ", "definitions": "A local mode here lies outside the perfect crystal's phonon bands (over 1% above their top, or in a gap and 2.5% clear of them), and has at least 30% of its kinetic energy on the light atoms and their neighbours. The defect's other atoms may have modes of their own, which are given apart, and only where they were calculated and lie over 2% above the bands. The point group is that of the atoms within about 3 Å of the defect, to 0.05 Å. Modes that it makes degenerate are given as one, at their mean, since the cell's shape and its k-points can split them, and can lower the point group too. Wavenumbers are harmonic unless they're called anharmonic, and are for each element's commonest isotope. Whether a mode shows in infrared absorption or Raman scattering isn't calculated. A light atom's force constants and own wavenumbers are with every other atom held, along its three principal axes, and aren't lines of a spectrum. Its quartiles are those of the wavenumbers among which its kinetic energy along that axis is shared once all atoms move. Inside the host's bands these are rough, since they rest mostly on the perfect crystal's force constants, and are no sharp lines. A small v is a vacancy.", "structure_in_r²SCAN": {"shape": "One B lies on a 4-fold site of Si, with 3 Si at 2.06 Å and 1 Sn at 2.29 Å. One Sn lies on a 4-fold site of Si, with 1 B at 2.29 Å and 3 Si at 2.56 Å. Those two atoms are 2.29 Å apart.", "point_group": "C3v", "atoms_Å": {"B#1": "0.000 0.000 0.000", "Si#2": "1.124 1.124 1.306", "Si#3": "1.123 -1.306 -1.124", "Si#4": "-1.306 1.123 -1.124", "Sn#5": "-1.323 -1.323 1.324"}, "largest_force_left_eV/Å": 0.004}, "electrons_in_r²SCAN": {"net_spin_μB": 0, "least_gap_within_one_spin_at_the_k_point_eV": 1.08, "energies_of_other_net_spins_above_it_unrelaxed_with_64_sites_and_one_k_point_eV": {"2 μB": 1.25}}, "top_of_the_host's_phonon_bands_in_r²SCAN": "519 cm⁻¹, from the force constants of a perfect cell of 216 sites.", "local_modes": [{"r²SCAN_wavenumber_cm⁻¹": 649, "degeneracy": 2, "split_in_this_cell_into_cm⁻¹": [649, 649], "lies": "25% above the host's phonon bands", "shares_of_its_kinetic_energy": {"B#1": 0.8, "Si#3": 0.07, "Si#4": 0.07, "Si#2": 0.06}, "isotopes_in_r²SCAN": [{"change": "¹⁰B in place of ¹¹B at B#1", "wavenumber_cm⁻¹": 674, "shift_cm⁻¹": 25.4}], "by_method_with_64_sites_and_one_k_point_cm⁻¹": {"r²SCAN": 654, "HSE06": 662, "PBEsol": 658, "RPBE": 658}, "methods'_range_as_%_of_their_mean": 1.2}, {"r²SCAN_wavenumber_cm⁻¹": 564, "degeneracy": 1, "lies": "9% above the host's phonon bands", "shares_of_its_kinetic_energy": {"B#1": 0.83, "Si#2": 0.04, "Si#3": 0.04, "Si#4": 0.04}, "moves_for_a_longest_of_1": {"B#1": "0.58 0.58 -0.58", "Si#2": "-0.09 -0.09 -0.02", "Si#3": "-0.09 0.02 0.09", "Si#4": "0.02 -0.09 0.09"}, "changes_of_bonds_with_those_moves": {"B#1–Si#3": -0.38, "B#1–Si#4": -0.38, "B#1–Si#2": -0.38, "B#1–Sn#5": 1.05}, "direction_of_B#1's_move": "0° from a ⟨111⟩ direction", "isotopes_in_r²SCAN": [{"change": "¹⁰B in place of ¹¹B at B#1", "wavenumber_cm⁻¹": 587, "shift_cm⁻¹": 23.2}], "by_method_with_64_sites_and_one_k_point_cm⁻¹": {"r²SCAN": 545, "HSE06": 555, "PBEsol": 537, "RPBE": 542}, "methods'_range_as_%_of_their_mean": 3.2}], "light_atoms_in_r²SCAN": [{"atom": "B#1", "neighbours_Å": {"Si#3": 2.057, "Si#4": 2.057, "Si#2": 2.057, "Sn#5": 2.293}, "principal_axes": [{"axis": "0.73 -0.68 0.05", "force_constant_eV/Å²": 14.3, "own_wavenumber_cm⁻¹": 594, "quartiles_cm⁻¹": [650, 650, 650]}, {"axis": "0.36 0.45 0.81", "force_constant_eV/Å²": 14.3, "own_wavenumber_cm⁻¹": 593, "quartiles_cm⁻¹": [650, 650, 650]}, {"axis": "0.58 0.57 -0.58", "force_constant_eV/Å²": 11.6, "own_wavenumber_cm⁻¹": 535, "quartiles_cm⁻¹": [560, 560, 560]}]}], "bonds_by_method_with_64_sites_and_one_k_point_Å": {"mean from B#1 to Si#3, Si#4 and Si#2": {"r²SCAN": 2.06, "HSE06": 2.058, "PBEsol": 2.051, "RPBE": 2.054}}, "host_crystal": {"primitive_cell_Å": ["0.0000 2.7221 -2.7221", "-2.7221 -2.7221 0.0000", "0.0000 2.7221 2.7221"], "supercell_matrices": {"216 sites": [[-3, -6, -3], [-3, 0, 3], [-3, 0, -3]], "64 sites": [[-2, -4, -2], [-2, 0, 2], [-2, 0, -2]]}}, "run_times": ["r²SCAN relaxation, force constants and local modes, in VASP, in the main cell (216 atoms): 2,506 s on 32 vCPUs (AMD EPYC).", "r²SCAN relaxation and displacements, in VASP, in the small cell (64 atoms): 217 s on 16 vCPUs (AMD EPYC).", "HSE06 relaxation and displacements, in VASP, in the small cell (64 atoms): 450 s on 16 vCPUs (AMD EPYC).", "PBEsol relaxation and displacements, in VASP, in the small cell (64 atoms): 131 s on 16 vCPUs (AMD EPYC).", "RPBE relaxation and displacements, in VASP, in the small cell (64 atoms): 95 s on 16 vCPUs (AMD EPYC).", "r²SCAN single point at another spin, in VASP, in the small cell (64 atoms): 50 s on 16 vCPUs (Intel Xeon)."]}